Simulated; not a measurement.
{"series": "Wet etching by HF with H₃O⁺, with 3 further water molecules: Si(OH)–OSi(OH)₃, with OH or OSi(OH)₃ on the centre", "what_changes": "the number of OSi(OH)₃ groups on the centre", "about": "These values are gathered from the members' own records, and the series may have further members that aren't given here. A pair of members is compared in the methods that have both. The methods disagree on it if two put it in opposite orders, each by more than any stated margin, and it's otherwise too close to tell if one is within that margin. Signs are counted likewise. A percentage is null where the mean size is within the margin. Agreement between methods doesn't show that they're right.", "quantities": [{"quantity": "the free-energy barrier at 25 °C, in kJ/mol, as the largest rise from the separate reactants, their complex or an intermediate", "methods_and_checks": ["Each cluster is a free molecule, whose name gives the bond that breaks after a dash, or as atoms 1 and 2 of its SMILES, and one step's rate isn't a film's etch rate. The functionals' values are def2-TZVPD single points by PySCF 2.15.1, in SMD water unless another continuum is named, on B3LYP-D4's structures, which a learned potential proposed, and with B3LYP-D4's vibrations. Any CCSD(T) is Psi4 1.11's DLPNO, with MP2's correction to the basis limit and ωB97M-V's solvation. The separate reactants are the cluster alone, and the etchant with its waters, each at 1 mol/L but for water, which is pure. Every method's barrier is along the path whose top is the lowest found by ωB97M-V, though it may start from a minimum beside that path, and every method's highest free energy is on that same path, which needn't be the lowest by the other methods. These calculations missed their check against measurements. ωB97M-V's barriers are 13 kJ/mol (17%) off on average for molecules in water, and order 49 of 53 clearly different pairs rightly, but its differences are about as far off as the measured ones are large. Against films' etch rates it's 27 kJ/mol (30%) off for Si, Ge and their compounds, and 44 (54%) too low for metals' oxides. It orders only 24 of 35 clear pairs of films rightly, and wrongly makes nitride faster than silica in dilute HF, and Ge slower than Si in H₂O₂.", "The etchant's parts start together, and the cost of bringing them together from a dilute bath is left out."], "members": [{"member": "Si(OH)₃–OSi(OH)₃", "note": "Associative. Its zero leaves out the coming together of HF and H₃O⁺ from a dilute bath, whose free energy is +21 kJ/mol by ωB97M-V at 1 mol/L, from three waters round each.", "ωB97M-V": 58.0, "PBE0-D3(BJ)": 58.3, "r²SCAN-D4": 52.3, "LC-ωPBE-D3(BJ)": 63.3, "CCSD(T)": 66.4, "ωB97M-V in C-PCM": 54.9}, {"member": "Si(OSi(OH)₃)(OH)₂–OSi(OH)₃", "note": "Associative. Its zero leaves out the coming together of HF and H₃O⁺ from a dilute bath, whose free energy is +21 kJ/mol by ωB97M-V at 1 mol/L, from three waters round each.", "ωB97M-V": 54.4, "PBE0-D3(BJ)": 54.0, "r²SCAN-D4": 47.1, "LC-ωPBE-D3(BJ)": 58.7}, {"member": "Si(OSi(OH)₃)₂(OH)–OSi(OH)₃", "note": "Associative. Its zero leaves out the coming together of HF and H₃O⁺ from a dilute bath, whose free energy is +21 kJ/mol by ωB97M-V at 1 mol/L, from three waters round each.", "ωB97M-V": 63.9, "PBE0-D3(BJ)": 66.5, "r²SCAN-D4": 59.8, "LC-ωPBE-D3(BJ)": 68.7, "ωB97M-V in C-PCM": 69.7}]}, {"quantity": "the path's highest free energy above the separate reactants at 25 °C, in kJ/mol", "methods_and_checks": ["Each cluster is a free molecule, whose name gives the bond that breaks after a dash, or as atoms 1 and 2 of its SMILES, and one step's rate isn't a film's etch rate. The functionals' values are def2-TZVPD single points by PySCF 2.15.1, in SMD water unless another continuum is named, on B3LYP-D4's structures, which a learned potential proposed, and with B3LYP-D4's vibrations. Any CCSD(T) is Psi4 1.11's DLPNO, with MP2's correction to the basis limit and ωB97M-V's solvation. The separate reactants are the cluster alone, and the etchant with its waters, each at 1 mol/L but for water, which is pure. Every method's barrier is along the path whose top is the lowest found by ωB97M-V, though it may start from a minimum beside that path, and every method's highest free energy is on that same path, which needn't be the lowest by the other methods. These calculations missed their check against measurements. ωB97M-V's barriers are 13 kJ/mol (17%) off on average for molecules in water, and order 49 of 53 clearly different pairs rightly, but its differences are about as far off as the measured ones are large. Against films' etch rates it's 27 kJ/mol (30%) off for Si, Ge and their compounds, and 44 (54%) too low for metals' oxides. It orders only 24 of 35 clear pairs of films rightly, and wrongly makes nitride faster than silica in dilute HF, and Ge slower than Si in H₂O₂.", "The etchant's parts start together, and the cost of bringing them together from a dilute bath is left out."], "members": [{"member": "Si(OH)₃–OSi(OH)₃", "ωB97M-V": 58.0, "PBE0-D3(BJ)": 58.3, "r²SCAN-D4": 52.3, "LC-ωPBE-D3(BJ)": 63.3, "CCSD(T)": 66.4, "ωB97M-V in C-PCM": 54.9}, {"member": "Si(OSi(OH)₃)(OH)₂–OSi(OH)₃", "ωB97M-V": 54.4, "PBE0-D3(BJ)": 54.0, "r²SCAN-D4": 47.1, "LC-ωPBE-D3(BJ)": 58.7}, {"member": "Si(OSi(OH)₃)₂(OH)–OSi(OH)₃", "ωB97M-V": 63.9, "PBE0-D3(BJ)": 66.5, "r²SCAN-D4": 59.8, "LC-ωPBE-D3(BJ)": 68.7, "ωB97M-V in C-PCM": 69.7}]}]}